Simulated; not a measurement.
{"subject": "Diffusion of H as an interstitial along the (211) twin boundary of WSi2 (C11b)", "series": ["Interstitials diffusing along the (211) twin boundary of WSi2 (C11b), in which the moving element changes", "Diffusion of H as an interstitial along grain boundaries of WSi2 (C11b), in which the boundary changes"], "method": "Plane-wave PAW r²SCAN, at a cutoff of 510 eV, with no spin–orbit coupling, zero-point energy, tunnelling or entropy. The periodic cell has 162 sites and one defect, 8.4 Å from its images. Its size is fixed, as are the atoms at its second boundary, 12.9 Å away. The perfect crystal's cell has 81 sites, and meshes that are about as dense. The perfect crystal's lowest form was also relaxed in r²SCAN in a cell of 432 sites. That changes its lowest energy by -0.05 eV in r²SCAN, -0.03 eV in PBEsol and -0.03 eV in RPBE, and the segregation energies count from there. The perfect crystal's barriers are still the smaller cell's. A learned potential proposed the defect's forms and the hops between them, some of several atoms at once, within about 4.5 Å of the boundary. An optimiser of ours then relaxed on r²SCAN's forces the forms that might be lowest, and the forms and saddles of the lowest routes, aiming at 0.03 eV/Å, on 4 k-points and with a Gaussian smearing of 0.25 eV. Those runs had no spin. Hops in which atoms pass from site to site in a ring round the cell, or that take an antisite about half its width from the rest of the defect, were left out. Each relaxed hop was traced from end to end, in steps that move no atom by more than about 0.7 Å, so a short one may have no points but its ends and its top. No frequencies were calculated. Each energy is a single point on 27 k-points, with a search for lower electronic states, extrapolated from a smearing of 0.15 eV. There the program solves a few k-points and interpolates to the rest, and the search's trials take a coarser mesh. The other methods are such single points on r²SCAN's deciding structures, on 27 k-points, scaled to their own volume of WSi2: PBEsol (480 eV, lengths × 0.9988) and RPBE (480 eV, lengths × 1.011). Lengths, charges and moments are r²SCAN's. A route is a chain of hops that carries H on without end, at least partly along the named direction, and its migration barrier is its highest point over that defect's lowest form. Each migration barrier counts from the lowest state in its own cell, so where the boundary binds the mover it can have a higher one than the crystal and still carry more.", "known_errors": "In random cases without a gap, a second search, twice as hard and on another potential, changed the easiest direction's value by 0.03 eV on average (2% of the mean value), and by over 0.1 eV in 4 of 32, and the other direction's by 0.02 eV on average (1% of the mean value), and by over 0.1 eV in 3 of 32. In tests, mostly of metals' grain boundaries, a new search in a cell of about twice the area changed the easiest direction's value by 0.15 eV on average (8% of the mean value), and by over 0.1 eV in 7 of 12, and the other direction's by 0.13 eV on average (6% of the mean value), and by over 0.1 eV in 3 of 11. One ordered boundary or interface at 0 K isn't a real one, which is more disordered and has many routes. In MoSi2 and WSi2 a defect's energy can converge slowly with the cell's size. So a weak binding's sign may differ at a lower coverage. ", "lab_check": "Too few measurements could be compared to pass or fail our migration barriers in conducting compounds. The mean error of r²SCAN was 1.56 eV for 3 loosely measured activation energies of guests in films of TiN (205% of their size, with all of ours too high). Such measurements disagree widely, and a film may have open gaps between its grains.", "clean_boundary": {"method": "r²SCAN", "crystal": "C11b", "disorientation_deg": 42.16, "energy_J_m2": 1.596, "excess_volume_A": 0.22, "work_of_separation_J_m2": 3.33, "roomiest_hole_radius_A": 2.23, "roomiest_hole_radius_in_the_bulk_A": 1.74, "repeat_in_coincidence_cells": 1, "found_by": "A search of 1,173 trials on interatomic potentials, ranked by the learned PET-MAD, varied the grains' slide, the boundary's number of atoms and its repeat, at the crystal's composition. r²SCAN relaxed the lowest candidates, and this is the lowest of those that ended soundly, or the simplest that ties with it."}, "in_the_perfect_crystal": [{"defect": "H as an interstitial", "searched": {"PET-MAD": {"starts": 30, "forms": 3, "paths": 79}, "r²SCAN": {"forms": 1, "paths": 2, "further_tops_looked_at": 7}}, "forms": [{"form": "A", "H": {"neighbours_A": {"Si": [1.8, 1.8], "W": [1.85, 1.85]}, "next_atom_beyond_those_A": 2.38, "Voronoi_volume_A3": 7.7, "Bader_charge_e": -0.64}, "over_the_lowest_form_eV": {"r²SCAN": 0.0}}], "main_hops": [{"hop": 1, "between_forms": ["A", "A"], "atoms_that_move_A": [["H", 2.27]], "H_at_the_top": {"neighbours_A": {"Si": [1.62, 1.62], "W": [1.71]}, "next_atom_beyond_those_A": 2.47, "Voronoi_volume_A3": 8.3, "Bader_charge_e": -0.83}, "top_over_its_two_ends_eV": {"r²SCAN": [0.31, 0.31]}, "top_over_the_lowest_form_eV": {"r²SCAN": 0.31}}], "lowest_route_in_any_direction": {"hops_in_a_repeat": 2, "repeat_A": 3.21, "highest_hop": 1, "migration_barrier_eV": {"r²SCAN": 0.31, "PBEsol": 0.37, "RPBE": 0.31}}}], "at_the_boundary": [{"defect": "H as an interstitial", "searched": {"PET-MAD": {"starts": 108, "forms": 27, "paths": 381}, "r²SCAN": {"forms": 7, "paths": 5, "further_tops_looked_at": 9}}, "forms": [{"form": "A", "H": {"height_A": 1.49, "neighbours_A": {"W": [1.86, 1.99], "Si": [1.94]}, "next_atom_beyond_those_A": 2.33, "Voronoi_volume_A3": 9.6, "Bader_charge_e": -0.4}, "over_the_lowest_form_eV": {"r²SCAN": 0.0}}, {"form": "B", "H": {"height_A": 0.0, "neighbours_A": {"W": [1.93, 1.93, 2.13]}, "next_atom_beyond_those_A": 2.38, "Voronoi_volume_A3": 9.6, "Bader_charge_e": -0.32}, "over_the_lowest_form_eV": {"r²SCAN": 0.0}}, {"form": "C", "H": {"height_A": 1.14, "neighbours_A": {"Si": [1.73], "W": [1.79]}, "next_atom_beyond_those_A": 2.18, "Voronoi_volume_A3": 10.0, "Bader_charge_e": -0.5}, "over_the_lowest_form_eV": {"r²SCAN": 0.02}}, {"form": "D", "H": {"height_A": 0.11, "neighbours_A": {"Si": [1.78], "W": [1.83, 1.91]}, "next_atom_beyond_those_A": 2.33, "Voronoi_volume_A3": 10.4, "Bader_charge_e": -0.49}, "atoms_between_sites": ["H", "Si"], "over_the_lowest_form_eV": {"r²SCAN": 0.11}}], "main_hops": [{"hop": 1, "between_forms": ["B", "D"], "atoms_that_move_A": [["H", 1.62]], "H_at_the_top": {"height_A": 0.07, "neighbours_A": {"W": [1.82, 1.86], "Si": [2.06, 2.1, 2.17]}, "next_atom_beyond_those_A": 2.81, "Voronoi_volume_A3": 10.1, "Bader_charge_e": -0.4}, "top_over_its_two_ends_eV": {"r²SCAN": [0.14, 0.03]}, "top_over_the_lowest_form_eV": {"r²SCAN": 0.14}}, {"hop": 2, "between_forms": ["B", "D"], "atoms_that_move_A": [["H", 3.97]], "H_at_the_top": {"height_A": 0.04, "neighbours_A": {"W": [1.87, 1.89], "Si": [2.01, 2.09, 2.12, 2.26]}, "next_atom_beyond_those_A": 3.02, "Voronoi_volume_A3": 9.0, "Bader_charge_e": -0.41}, "top_over_its_two_ends_eV": {"r²SCAN": [0.4, 0.3]}, "top_over_the_lowest_form_eV": {"r²SCAN": 0.4}}], "lowest_route_along_[1-20]": {"hops_in_a_repeat": 2, "repeat_A": {"[1-20]": 2.15, "[21-5]": 3.97}, "highest_hop": 2, "migration_barrier_eV": {"r²SCAN": 0.4, "PBEsol": 0.45, "RPBE": 0.39}}, "lowest_route_along_[21-5]": {"hops_in_a_repeat": 2, "repeat_A": {"[1-20]": 2.15, "[21-5]": 3.97}, "highest_hop": 2, "migration_barrier_eV": {"r²SCAN": 0.4, "PBEsol": 0.45, "RPBE": 0.39}}}], "result": {"in the perfect crystal": {"migration_barrier_eV": {"r²SCAN": 0.31, "PBEsol": 0.37, "RPBE": 0.31}}, "along [1-20]": {"migration_barrier_eV": {"r²SCAN": 0.4, "PBEsol": 0.45, "RPBE": 0.39}}, "along [21-5]": {"migration_barrier_eV": {"r²SCAN": 0.4, "PBEsol": 0.45, "RPBE": 0.39}}, "segregation_energy_eV_negative_if_bound": {"r²SCAN": -0.76, "PBEsol": -0.84, "RPBE": -0.79}, "easiest_top_over_the_lowest_state_in_the_perfect_crystal_eV": {"r²SCAN": -0.35, "PBEsol": -0.38, "RPBE": -0.4}, "easiest_direction_less_the_perfect_crystal_eV": {"r²SCAN": 0.1, "PBEsol": 0.08, "RPBE": 0.08}, "agreement": "The methods agree on the sign. In r²SCAN, PBEsol and RPBE the migration barrier is higher along the boundary. They span 0.02 eV, or 20% of the largest.", "with_the_segregation_energy_counted": {"about": "That difference plus the segregation energy is the change in the activation energy of the flux that this defect carries, while it's dilute and in equilibrium with the perfect crystal. A strongly bound one soon fills its sites, and then gains less. Another defect may carry more.", "easiest_direction_less_the_perfect_crystal_eV": {"r²SCAN": -0.66, "PBEsol": -0.76, "RPBE": -0.71}, "agreement": "The methods agree on the sign. In r²SCAN, PBEsol and RPBE that flux has a lower activation energy along the boundary. They span 0.10 eV, or 13% of the largest."}, "log10_rates": {"about": "The common logarithm of (kT/h) exp(−E/kT), per second, with that migration barrier as E. The prefactor is assumed, and entropies and correlation are left out, so it may be off by a few powers of ten. It's for a defect that is already there.", "at_100_C": {"easiest direction": {"r²SCAN": 7.5, "PBEsol": 6.8, "RPBE": 7.6, "spread": 0.8}, "perfect crystal": {"r²SCAN": 8.7, "PBEsol": 7.9, "RPBE": 8.7, "spread": 0.8}}, "at_400_C": {"easiest direction": {"r²SCAN": 10.2, "PBEsol": 9.8, "RPBE": 10.2, "spread": 0.4}, "perfect crystal": {"r²SCAN": 10.8, "PBEsol": 10.4, "RPBE": 10.8, "spread": 0.4}}}}, "structures": {"of": "H as an interstitial, at the boundary, relaxed in r²SCAN", "cell_A": [[9.3358, 3.9674, 0.0], [-2.8725, 7.9348, 0.0], [0.0, 0.0, 25.8618]], "boundary_at_z_A": 12.93, "symbols": "Si Si W Si W Si Si W Si Si Si W Si W Si Si W Si Si Si W Si W Si Si W Si Si W Si Si W Si Si W Si Si W Si Si W Si Si W Si Si W Si Si Si W Si W Si Si W Si Si W Si Si W Si Si W Si Si W Si Si W Si Si W Si Si W Si Si W Si Si W Si Si W Si Si W Si Si W Si Si Si W Si W Si Si W Si Si W Si Si W Si Si W Si Si W Si Si W Si Si W Si Si W Si Si W Si Si W Si Si W Si Si W Si Si W Si Si Si W Si W Si Si W Si Si W Si Si W Si Si W Si Si W Si Si W Si H", "lowest_form_A": [[1.05, 0.14, 0.0], [3.85, -2.56, 0.0], [5.83, -1.08, 0.0], [2.86, 1.69, 1.21], [2.89, -0.89, 1.57], [5.04, 0.48, 1.99], [5.04, 0.48, 23.87], [2.89, -0.89, 24.29], [2.86, 1.69, 24.65], [3.21, 4.11, 0.0], [6.0, 1.41, 0.0], [7.98, 2.88, 0.0], [5.01, 5.66, 1.21], [5.04, 3.08, 1.57], [7.2, 4.45, 1.99], [7.2, 4.45, 23.87], [5.04, 3.08, 24.29], [5.01, 5.66, 24.65], [5.36, 8.08, 0.0], [8.16, 5.38, 0.0], [10.14, 6.85, 0.0], [7.16, 9.62, 1.21], [7.2, 7.05, 1.57], [9.35, 8.41, 1.99], [9.35, 8.41, 23.87], [7.2, 7.05, 24.29], [7.16, 9.62, 24.65], [5.06, -2.06, 2.44], [2.14, 3.31, 2.96], [2.13, 0.74, 3.42], [4.32, 2.17, 3.86], [4.31, -0.4, 4.34], [4.31, -2.95, 4.84], [1.45, 2.44, 5.27], [1.44, -0.13, 5.77], [3.59, 1.27, 6.23], [3.6, -1.27, 6.69], [5.75, 0.13, 7.16], [5.75, -2.45, 7.66], [2.88, 2.95, 8.09], [2.88, 0.4, 8.59], [2.87, -2.18, 9.07], [5.03, -0.76, 9.47], [5.05, -3.31, 9.97], [2.13, 2.06, 10.49], [2.16, -0.48, 10.94], [4.33, 0.87, 11.37], [4.31, -1.71, 11.75], [6.24, -0.2, 13.34], [3.34, 2.55, 12.93], [1.36, 1.08, 12.93], [4.29, -1.7, 14.13], [4.27, 0.89, 14.53], [2.13, -0.48, 14.93], [2.1, 2.06, 15.38], [5.03, -3.31, 15.89], [5.02, -0.76, 16.37], [2.85, -2.18, 16.8], [2.86, 0.4, 17.28], [2.87, 2.95, 17.77], [5.73, -2.45, 18.2], [5.74, 0.13, 18.7], [3.58, -1.27, 19.17], [3.58, 1.27, 19.63], [1.43, -0.13, 20.1], [1.44, 2.44, 20.6], [4.3, -2.95, 21.02], [4.3, -0.4, 21.52], [4.31, 2.17, 22.0], [2.13, 0.74, 22.44], [2.14, 3.31, 22.9], [5.06, -2.06, 23.42], [7.22, 1.9, 2.44], [4.3, 7.28, 2.96], [4.29, 4.71, 3.42], [6.47, 6.14, 3.86], [6.46, 3.57, 4.34], [6.46, 1.02, 4.84], [3.6, 6.41, 5.26], [3.6, 3.84, 5.77], [5.75, 5.24, 6.23], [5.75, 2.7, 6.69], [7.9, 4.1, 7.16], [7.9, 1.52, 7.65], [5.04, 6.92, 8.09], [5.04, 4.36, 8.59], [5.03, 1.79, 9.07], [7.22, 3.23, 9.5], [7.2, 0.66, 9.98], [4.3, 6.02, 10.48], [4.31, 3.48, 10.95], [6.47, 4.85, 11.35], [6.52, 2.32, 11.73], [8.3, 3.83, 12.95], [5.52, 6.51, 12.9], [3.52, 5.04, 12.96], [6.45, 2.3, 14.12], [6.44, 4.86, 14.51], [4.28, 3.48, 14.94], [4.27, 6.02, 15.38], [7.17, 0.64, 15.85], [7.19, 3.22, 16.35], [5.01, 1.79, 16.8], [5.02, 4.36, 17.28], [5.02, 6.92, 17.77], [7.89, 1.52, 18.21], [7.89, 4.09, 18.7], [5.74, 2.7, 19.17], [5.74, 5.23, 19.63], [3.59, 3.84, 20.1], [3.59, 6.41, 20.6], [6.45, 1.01, 21.02], [6.46, 3.57, 21.52], [6.47, 6.14, 22.0], [4.28, 4.71, 22.44], [4.3, 7.28, 22.9], [7.22, 1.9, 23.42], [9.37, 5.87, 2.44], [6.45, 11.25, 2.96], [6.44, 8.68, 3.42], [8.63, 10.11, 3.86], [8.62, 7.54, 4.34], [8.62, 4.98, 4.84], [5.76, 10.38, 5.26], [5.75, 7.8, 5.77], [7.9, 9.2, 6.23], [7.91, 6.67, 6.69], [10.06, 8.07, 7.16], [10.05, 5.5, 7.66], [7.2, 10.89, 8.09], [7.19, 8.33, 8.59], [7.19, 5.76, 9.06], [9.37, 7.19, 9.51], [9.36, 4.62, 9.97], [6.44, 10.0, 10.48], [6.46, 7.46, 10.93], [8.61, 8.82, 11.36], [8.64, 6.24, 11.72], [10.44, 7.78, 12.95], [7.65, 10.49, 12.93], [5.68, 9.01, 12.94], [8.62, 6.24, 14.14], [8.59, 8.82, 14.51], [6.46, 7.44, 14.93], [6.42, 9.99, 15.38], [9.33, 4.62, 15.89], [9.35, 7.19, 16.36], [7.17, 5.76, 16.8], [7.17, 8.33, 17.27], [7.18, 10.88, 17.77], [10.04, 5.49, 18.2], [10.04, 8.06, 18.7], [7.89, 6.66, 19.17], [7.89, 9.2, 19.63], [5.74, 7.8, 20.09], [5.75, 10.37, 20.6], [8.61, 4.98, 21.02], [8.61, 7.54, 21.52], [8.62, 10.11, 22.0], [6.44, 8.68, 22.44], [6.45, 11.25, 22.9], [9.37, 5.87, 23.42], [5.99, 0.05, 11.44]], "top_of_the_easiest_route_A": [[1.05, 0.14, 0.0], [3.85, -2.56, 0.0], [5.83, -1.08, 0.0], [2.86, 1.69, 1.21], [2.89, -0.89, 1.57], [5.04, 0.48, 1.99], [5.04, 0.48, 23.87], [2.89, -0.89, 24.29], [2.86, 1.69, 24.65], [3.21, 4.11, 0.0], [6.0, 1.41, 0.0], [7.98, 2.88, 0.0], [5.01, 5.66, 1.21], [5.04, 3.08, 1.57], [7.2, 4.45, 1.99], [7.2, 4.45, 23.87], [5.04, 3.08, 24.29], [5.01, 5.66, 24.65], [5.36, 8.08, 0.0], [8.16, 5.38, 0.0], [10.14, 6.85, 0.0], [7.16, 9.62, 1.21], [7.2, 7.05, 1.57], [9.35, 8.41, 1.99], [9.35, 8.41, 23.87], [7.2, 7.05, 24.29], [7.16, 9.62, 24.65], [5.06, -2.06, 2.44], [2.14, 3.31, 2.96], [2.13, 0.74, 3.42], [4.32, 2.17, 3.86], [4.31, -0.4, 4.34], [4.31, -2.95, 4.83], [1.45, 2.44, 5.26], [1.44, -0.13, 5.77], [3.59, 1.26, 6.23], [3.6, -1.27, 6.69], [5.75, 0.12, 7.16], [5.75, -2.45, 7.64], [2.88, 2.95, 8.09], [2.89, 0.39, 8.58], [2.88, -2.18, 9.06], [5.06, -0.74, 9.49], [5.03, -3.33, 10.01], [2.14, 2.04, 10.47], [2.16, -0.49, 10.94], [4.32, 0.89, 11.35], [4.4, -1.63, 11.73], [6.15, -0.14, 12.98], [3.42, 2.52, 12.96], [1.39, 1.09, 12.9], [4.34, -1.7, 14.16], [4.3, 0.87, 14.52], [2.13, -0.48, 14.92], [2.1, 2.07, 15.36], [5.03, -3.31, 15.91], [5.04, -0.75, 16.38], [2.85, -2.17, 16.8], [2.86, 0.4, 17.28], [2.87, 2.95, 17.78], [5.73, -2.44, 18.21], [5.73, 0.13, 18.71], [3.58, -1.27, 19.17], [3.58, 1.27, 19.63], [1.43, -0.13, 20.1], [1.44, 2.44, 20.6], [4.3, -2.95, 21.02], [4.3, -0.4, 21.52], [4.31, 2.17, 22.0], [2.13, 0.74, 22.44], [2.14, 3.31, 22.91], [5.06, -2.06, 23.42], [7.22, 1.9, 2.44], [4.3, 7.28, 2.96], [4.29, 4.71, 3.42], [6.47, 6.14, 3.86], [6.47, 3.57, 4.34], [6.46, 1.01, 4.83], [3.6, 6.41, 5.26], [3.6, 3.83, 5.77], [5.75, 5.23, 6.23], [5.76, 2.7, 6.69], [7.9, 4.1, 7.16], [7.9, 1.52, 7.66], [5.04, 6.91, 8.09], [5.03, 4.36, 8.58], [5.04, 1.79, 9.06], [7.22, 3.22, 9.51], [7.2, 0.65, 9.96], [4.29, 6.02, 10.48], [4.33, 3.47, 10.92], [6.45, 4.84, 11.36], [6.5, 2.27, 11.72], [8.27, 3.84, 12.98], [5.49, 6.52, 12.93], [3.51, 5.04, 12.92], [6.47, 2.28, 14.15], [6.42, 4.85, 14.52], [4.28, 3.49, 14.95], [4.26, 6.03, 15.39], [7.18, 0.65, 15.9], [7.19, 3.23, 16.37], [5.01, 1.79, 16.8], [5.02, 4.36, 17.28], [5.02, 6.92, 17.78], [7.88, 1.53, 18.21], [7.89, 4.1, 18.7], [5.74, 2.7, 19.17], [5.74, 5.24, 19.64], [3.59, 3.84, 20.1], [3.59, 6.41, 20.6], [6.45, 1.02, 21.03], [6.46, 3.57, 21.52], [6.47, 6.14, 22.0], [4.28, 4.71, 22.44], [4.3, 7.28, 22.91], [7.22, 1.9, 23.42], [9.37, 5.87, 2.44], [6.45, 11.25, 2.96], [6.44, 8.68, 3.42], [8.63, 10.11, 3.86], [8.62, 7.54, 4.34], [8.62, 4.98, 4.84], [5.76, 10.37, 5.26], [5.75, 7.8, 5.76], [7.9, 9.2, 6.23], [7.91, 6.66, 6.69], [10.06, 8.06, 7.16], [10.06, 5.49, 7.66], [7.19, 10.88, 8.09], [7.19, 8.33, 8.58], [7.18, 5.76, 9.06], [9.35, 7.17, 9.49], [9.36, 4.62, 9.97], [6.43, 10.0, 10.47], [6.46, 7.45, 10.94], [8.61, 8.82, 11.35], [8.6, 6.23, 11.75], [10.66, 7.66, 12.43], [7.57, 10.52, 12.91], [5.65, 9.01, 12.93], [8.62, 6.28, 14.13], [8.52, 8.86, 14.53], [6.43, 7.44, 14.94], [6.42, 9.99, 15.41], [9.33, 4.63, 15.88], [9.35, 7.2, 16.34], [7.17, 5.76, 16.8], [7.17, 8.33, 17.29], [7.17, 10.89, 17.77], [10.04, 5.5, 18.19], [10.04, 8.07, 18.7], [7.9, 6.67, 19.17], [7.89, 9.2, 19.63], [5.74, 7.8, 20.1], [5.75, 10.38, 20.6], [8.61, 4.99, 21.02], [8.61, 7.54, 21.52], [8.62, 10.11, 22.0], [6.44, 8.68, 22.44], [6.45, 11.25, 22.91], [9.37, 5.87, 23.42], [3.0, -2.61, 12.97]]}, "run_times": ["search for forms and paths on the learned potential PET-MAD (163 atoms): 2,992 s on 16 vCPUs (AMD EPYC).", "r²SCAN relaxations of forms, paths and saddles in the DFT code, 22 runs (82 to 163 atoms): 105 to 5,041 s each on 8 vCPUs (AMD EPYC, Intel Xeon).", "search for forms and paths on the learned potential PET-MAD, 14 runs (82 to 163 atoms): 20 to 2,040 s each on 8 vCPUs (AMD EPYC, Intel Xeon).", "r²SCAN single point, with a search for lower electronic states, in the DFT code, 8 runs (163 to 433 atoms): 34 to 78 s each on one H100.", "PBEsol stresses of the perfect crystal, for its lattice, in the DFT code (3 atoms): 22 s on 16 vCPUs (AMD EPYC).", "PBEsol single point, with a search for lower electronic states, in the DFT code, 5 runs (163 to 433 atoms): 20 to 39 s each on one H100.", "RPBE stresses of the perfect crystal, for its lattice, in the DFT code (3 atoms): 25 s on 16 vCPUs (AMD EPYC).", "RPBE single point, with a search for lower electronic states, in the DFT code, 5 runs (163 to 433 atoms): 20 to 43 s each on one H100.", "r²SCAN single point, with a search for lower electronic states, in the DFT code (162 atoms): 724 s on 16 vCPUs (Intel Xeon 6975P-C).", "PBEsol single point, with a search for lower electronic states, in the DFT code (162 atoms): 289 s on 16 vCPUs (Intel Xeon).", "RPBE single point, with a search for lower electronic states, in the DFT code (162 atoms): 368 s on 16 vCPUs (Intel Xeon).", "r²SCAN single point, with a search for lower electronic states, in the DFT code, 4 runs (81 to 82 atoms): 246 to 938 s each on 8 vCPUs (AMD EPYC, Intel Xeon).", "PBEsol single point, with a search for lower electronic states, in the DFT code, 4 runs (81 to 82 atoms): 121 to 392 s each on 8 vCPUs (AMD EPYC, Intel Xeon).", "RPBE single point, with a search for lower electronic states, in the DFT code, 4 runs (81 to 82 atoms): 132 to 433 s each on 8 vCPUs (AMD EPYC, Intel Xeon).", "r²SCAN relaxation (82 atoms): 124 s on 8 vCPUs (Intel Xeon).", "r²SCAN relaxation (433 atoms): 22 s on one H100."]}